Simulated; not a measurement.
{"title": "Ordered monolayers of R–COOH (R = phenyl) on bare CoSi₂(111), ending in a Si–Co–Si trilayer", "method": "Plane-wave PAW DFT in VASP 6.6.1, at 0 K with no vibrations. rev-vdW-DF2 relaxed the structures, and r²SCAN+rVV10, optB88-vdW and BEEF-vdW are single points on those. The three vdW-DFs use VASP's recommended PAW datasets at 500 eV, and r²SCAN+rVV10 harder ones at 600 eV. The single points have real-space projectors, a dipole correction and on a metal a finer mesh of k-points than the relaxations. Smearing is Gaussian, of 0.15 eV on a metal and otherwise 0.03, and energies are extrapolated to none. At each density, rigid molecules with extended chains were packed from random starts, the learned potential PET-MAD-S with D3 relaxed and varied the best of those, and DFT relaxed the lowest few. The free molecule is the lowest of up to four conformers, with its chain extended. A further search started with a ring lying flat on the face, and kept only layers whose every molecule is bound to it.", "known_errors": "This kind of calculation missed our marks against measured monolayers, each of which was compared at its measured density, or else at the one with the lowest energy per molecule. For 33 layers the change of work function was off by 0.5 to 0.6 eV (69 to 87%, by the functional), mostly too negative, which is about as poor as guessing one value. Only 8 of those were measured from a clean face, and there rev-vdW-DF2 was off by 0.4 eV (56%). The tilts of 22 were off by 23° (109%), mostly too large. The thicknesses of 13 were off by 18%, and the densities of 18 by 19%, both mostly too small. The energies are unchecked. A second, harder search of 55 random layers found a packing over 0.1 eV lower for 3 of them, by up to 0.3 eV (16%). It moved their changes of work function, which depend strongly on the packing, by about 0.14 eV (12%) on average, and by up to 1.6 eV. Finer k-points moved 16 layers' energies by at most 0.02 eV (0.3% on average). The layer is a perfect crystal with at most three molecules in its cell, on a flat face. So small a cell can space the heads unevenly, which overstates a layer's crowding. A real layer has disordered chains, domains and pinholes, and may rebuild the face, as thiolates do on Cu, Ag and Au by binding adatoms. The search started from the stated form of the head, with acidic protons free to move, so another form may be lower. No barrier to forming the layer, or to its falling apart, was calculated. The energies leave out the entropy that a gas loses on binding, and any solvent, so they don't by themselves say which density forms. ", "face": {"name": "bare CoSi₂(111), ending in a Si–Co–Si trilayer", "made": "The slab was cut from the bulk crystal, with 3 Si–Co–Si trilayers. The lowest is held at the bulk's places. It keeps the lattice constants of r²SCAN+rVV10, and was relaxed again in each layer's own cell."}, "molecule": {"formula": "C₇H₆O₂", "smiles": "OC(=O)c1ccccc1", "R": "phenyl"}, "equation": "R–COOH → RCOO* + ½ H₂", "notation": "* marks what is on the face, and a negative energy is downhill from the clean face and the gas. A tilt is from the face's normal, and the thickness runs from the clean face's highest atom to each molecule's highest, both other than H, and is averaged over the cell's molecules. The change of work function is that of the vacuum level over the face, against that under the slab.", "layers": [{"molecules_per_nm²": 4.1, "area_per_molecule_Å²": 24.4, "molecules_in_the_cell": 2, "k_points": "6×6", "energy_of_the_equation_per_molecule_eV": {"rev-vdW-DF2": -1.68, "r²SCAN+rVV10": -1.92, "optB88-vdW": -1.8, "BEEF-vdW": -1.45}, "energy_per_area_in_rev-vdW-DF2_eV_per_nm²": -6.9, "change_of_work_function_eV": {"rev-vdW-DF2": -2.56, "r²SCAN+rVV10": -2.86, "optB88-vdW": -2.51, "BEEF-vdW": -2.53}, "work_function_of_the_clean_slab_eV": {"rev-vdW-DF2": 5.32, "r²SCAN+rVV10": 5.34, "optB88-vdW": 5.32, "BEEF-vdW": 5.37}, "tilt_of_each_tail_degrees": [4, 8], "thickness_Å": 6.4, "each_molecule's_bonds_to_the_face_Å": ["O–Si 1.81, O–Si 1.81", "O–Si 1.78, O–Co 2.01"], "packings_relaxed_with_the_potential": 80, "DFT's_other_packings_above_it_eV_per_molecule": [0.0, 0.01, 0.07]}, {"molecules_per_nm²": 3.28, "area_per_molecule_Å²": 30.5, "molecules_in_the_cell": 2, "k_points": "5×7", "energy_of_the_equation_per_molecule_eV": {"rev-vdW-DF2": -1.39, "r²SCAN+rVV10": -1.59, "optB88-vdW": -1.5, "BEEF-vdW": -1.14}, "energy_per_area_in_rev-vdW-DF2_eV_per_nm²": -4.5, "change_of_work_function_eV": {"rev-vdW-DF2": -2.32, "r²SCAN+rVV10": -2.6, "optB88-vdW": -2.31, "BEEF-vdW": -2.29}, "work_function_of_the_clean_slab_eV": {"rev-vdW-DF2": 5.32, "r²SCAN+rVV10": 5.34, "optB88-vdW": 5.31, "BEEF-vdW": 5.37}, "tilt_of_each_tail_degrees": [11, 3], "thickness_Å": 6.4, "each_molecule's_bonds_to_the_face_Å": ["O–Si 1.79, O–Co 2.00", "O–Si 1.80, O–Si 1.81"], "packings_relaxed_with_the_potential": 80, "DFT's_other_packings_above_it_eV_per_molecule": [0.15, 0.18]}], "between_the_densities": {"molecules_per_nm²_with_the_lowest_energy_per_molecule": {"rev-vdW-DF2": 4.1, "r²SCAN+rVV10": 4.1, "optB88-vdW": 4.1, "BEEF-vdW": 4.1}, "one_density_is_within_0.05_eV_of_the_lowest_in_every_method": true, "energy_of_each_added_molecule_eV": {"from 3.28 to 4.10 per nm²": {"rev-vdW-DF2": -2.9, "r²SCAN+rVV10": -3.2, "optB88-vdW": -3.0, "BEEF-vdW": -2.7}}, "note": "An added molecule's energy is a small difference between two layers, which magnifies their errors several times."}, "structure_of_one_layer": {"molecules_per_nm²": 4.1, "cell_Å": [[-7.506, 0.0, 0.0], [0.0, -6.5, 0.0], [0.0, 0.0, 36.0]], "atoms_Å": ["Si -1.88 -3.25 1.00 held", "Co -1.88 -1.08 1.77 held", "Si -3.75 -2.17 2.53 held", "Si -5.63 -1.02 4.04", "Co -7.51 -2.15 4.76", "Si -7.50 -0.12 5.76", "Si -3.74 -2.42 7.11", "Co -5.60 -3.73 7.49", "Si -5.73 -1.82 8.68", "Si -5.63 -3.25 1.00 held", "Co -5.63 -1.08 1.77 held", "Si 0.00 -2.17 2.53 held", "Si -1.87 -1.02 4.04", "Co -3.74 -2.14 4.80", "Si -3.76 -0.13 5.79", "Si -7.50 -2.49 7.03", "Co -1.87 -3.73 7.56", "Si -1.80 -1.74 8.67", "Si 0.00 0.00 1.00 held", "Co 0.00 -4.33 1.77 held", "Si -1.88 -5.42 2.53 held", "Si -3.75 -4.39 4.06", "Co -5.61 -5.44 5.11", "Si -5.63 -3.19 5.36", "Si -1.91 -5.96 7.43", "Co -3.81 -0.49 8.37", "Si -3.76 -4.63 8.45", "Si -3.75 0.00 1.00 held", "Co -3.75 -4.33 1.77 held", "Si -5.63 -5.42 2.53 held", "Si -7.51 -4.41 4.08", "Co -1.90 -5.44 5.14", "Si -1.88 -3.20 5.40", "Si -5.63 -5.95 7.41", "Co -7.51 -0.46 8.11", "Si -7.47 -4.63 8.49", "O -6.00 -2.31 10.40", "C -6.68 -3.29 10.91", "O -7.35 -4.17 10.24", "C -6.74 -3.38 12.37", "C -7.17 -4.57 12.99", "C -7.21 -4.65 14.38", "C -6.85 -3.54 15.16", "C -6.43 -2.35 14.54", "C -6.36 -2.27 13.16", "H -7.47 -5.42 12.37", "H -7.54 -5.57 14.86", "H -6.89 -3.61 16.25", "H -6.15 -1.49 15.15", "H -6.03 -1.36 12.66", "O -3.72 -0.28 10.36", "C -3.64 0.85 10.91", "O -3.73 1.98 10.23", "C -3.44 0.97 12.37", "C -3.51 2.21 13.01", "C -3.35 2.29 14.39", "C -3.10 1.14 15.14", "C -3.00 -0.10 14.50", "C -3.17 -0.19 13.12", "H -3.70 3.11 12.41", "H -3.43 3.26 14.89", "H -2.98 1.21 16.22", "H -2.78 -1.00 15.08", "H -3.10 -1.15 12.60"]}, "run_times": ["rev-vdW-DF2 relaxation of a molecule in VASP, with the learned potential PET-MAD-S choosing the steps (15 atoms): 346 s on 32 vCPUs (AMD EPYC).", "single points of a molecule in VASP, in rev-vdW-DF2, optB88-vdW, BEEF-vdW (15 atoms): 244 s on 32 vCPUs (AMD EPYC).", "single points of a molecule in VASP, in r²SCAN+rVV10 (15 atoms): 182 s on 32 vCPUs (AMD EPYC).", "rev-vdW-DF2 relaxation of a molecule in VASP, with the learned potential PET-MAD-S choosing the steps (2 atoms): 160 s on 8 vCPUs (AMD EPYC).", "single points of a molecule in VASP, in rev-vdW-DF2, optB88-vdW, BEEF-vdW (2 atoms): 206 s on 8 vCPUs (AMD EPYC).", "single points of a molecule in VASP, in r²SCAN+rVV10 (2 atoms): 183 s on 8 vCPUs (AMD EPYC).", "search over packings with the learned potential PET-MAD-S and D3, 5 runs (64 to 73 atoms): 358 to 524 s each on 32 vCPUs (AMD EPYC, Intel Xeon).", "rev-vdW-DF2 relaxation in VASP, with the learned potential PET-MAD-S choosing the steps, 7 runs (64 to 73 atoms): 1,524 to 6,179 s each on 32 vCPUs (AMD EPYC, Intel Xeon).", "rev-vdW-DF2 relaxation in VASP, with the learned potential PET-MAD-S choosing the steps, 5 runs (36 to 45 atoms): 1,293 to 2,975 s each on 16 vCPUs (AMD EPYC, Intel Xeon).", "single points in VASP, in rev-vdW-DF2, optB88-vdW, BEEF-vdW, 3 runs (64 to 73 atoms): 2,269 to 2,615 s each on 32 vCPUs (AMD EPYC).", "single points in VASP, in rev-vdW-DF2, optB88-vdW, BEEF-vdW, 3 runs (36 to 45 atoms): 2,497 to 4,440 s each on 16 vCPUs (AMD EPYC, Intel Xeon).", "single points in VASP, in r²SCAN+rVV10, 4 runs (36 to 73 atoms): 4,265 to 7,536 s each on 32 vCPUs (AMD EPYC).", "single points in VASP, in rev-vdW-DF2, with spin, 2 runs (64 to 73 atoms): 991 to 1,218 s each on 32 vCPUs (AMD EPYC, Intel Xeon)."]}